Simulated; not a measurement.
{"series": "Ordered monolayers: R–COOH → RCOO* + ½ H₂; bare WC(0001), ending in W; 3.90 molecules per nm²", "what_changes": "the tail", "about": "These values are gathered from the members' own records, and the series may have further members that aren't given here. A pair of members is compared in the methods that have both. The methods disagree on it if two put it in opposite orders, each by more than any stated margin, and it's otherwise too close to tell if one is within that margin. Signs are counted likewise. A percentage is null where the mean size is within the margin. Agreement between methods doesn't show that they're right.", "quantities": [{"quantity": "the energy of the equation, per molecule, in eV", "methods_and_checks": ["Plane-wave PAW DFT in VASP 6.6.1, at 0 K with no vibrations. rev-vdW-DF2 relaxed the structures, and r²SCAN+rVV10, optB88-vdW and BEEF-vdW are single points on those. These calculations missed our marks against measured monolayers, as their changes of work function are off by 69 to 87%, mostly too negative, and their energies are unchecked. A second, harder search of 55 random layers found a packing over 0.1 eV lower for 3 of them, by up to 0.3 eV (16%). It moved their changes of work function, which depend strongly on the packing, by about 0.14 eV (12%) on average, and by up to 1.6 eV."], "members": [{"member": "R = butyl", "note": "A carboxylate has bent over, and binds through its carbon too, with two single C–O bonds. Its dipole is unlike the upright form's.", "rev-vdW-DF2": -2.29, "r²SCAN+rVV10": -2.31, "optB88-vdW": -2.45, "BEEF-vdW": -1.68}, {"member": "R = phenyl", "note": "A carboxylate has bent over, and binds through its carbon too, with two single C–O bonds. Its dipole is unlike the upright form's. A ring has leant over, and binds the metal through its own carbons, so its values are unlike an upright layer's, which in BEEF-vdW is often the lower.", "rev-vdW-DF2": -2.8, "r²SCAN+rVV10": -2.85, "optB88-vdW": -2.87, "BEEF-vdW": -1.97}, {"member": "R = octyl", "note": "A carboxylate has bent over, and binds through its carbon too, with two single C–O bonds. Its dipole is unlike the upright form's.", "rev-vdW-DF2": -2.56, "r²SCAN+rVV10": -2.58, "optB88-vdW": -2.84, "BEEF-vdW": -1.93}, {"member": "R = dodecyl", "note": "A carboxylate has bent over, and binds through its carbon too, with two single C–O bonds. Its dipole is unlike the upright form's.", "rev-vdW-DF2": -2.88, "r²SCAN+rVV10": -2.9, "optB88-vdW": -3.3, "BEEF-vdW": -2.19}, {"member": "R = octadecyl", "note": "A carboxylate has bent over, and binds through its carbon too, with two single C–O bonds. Its dipole is unlike the upright form's.", "rev-vdW-DF2": -3.43, "r²SCAN+rVV10": -3.43, "optB88-vdW": -4.07, "BEEF-vdW": -2.74}], "agreement": {"margin": 0.1, "all methods": {"on_each_member's_sign": {"agree": 5, "disagree": 0}, "on_each_pair's_order": {"agree": 8, "disagree": 0, "too_close_to_tell": 2}}, "r²SCAN+rVV10 against rev-vdW-DF2": {"on_each_member's_sign": {"agree": 5, "disagree": 0}, "on_each_pair's_order": {"agree": 9, "disagree": 0, "too_close_to_tell": 1}, "mean_difference": -0.022, "mean_absolute_difference_as_percent_of_the_mean_size": 0.8, "mean_absolute_difference_in_changes_between_members_as_percent_of_their_mean_size": 3.8}, "optB88-vdW against rev-vdW-DF2": {"on_each_member's_sign": {"agree": 5, "disagree": 0}, "on_each_pair's_order": {"agree": 8, "disagree": 0, "too_close_to_tell": 2}, "mean_difference": -0.314, "mean_absolute_difference_as_percent_of_the_mean_size": 11.2, "mean_absolute_difference_in_changes_between_members_as_percent_of_their_mean_size": 53.8}, "BEEF-vdW against rev-vdW-DF2": {"on_each_member's_sign": {"agree": 5, "disagree": 0}, "on_each_pair's_order": {"agree": 8, "disagree": 0, "too_close_to_tell": 2}, "mean_difference": 0.69, "mean_absolute_difference_as_percent_of_the_mean_size": 24.7, "mean_absolute_difference_in_changes_between_members_as_percent_of_their_mean_size": 19.2}}}, {"quantity": "the change of work function, in eV", "methods_and_checks": ["Plane-wave PAW DFT in VASP 6.6.1, at 0 K with no vibrations. rev-vdW-DF2 relaxed the structures, and r²SCAN+rVV10, optB88-vdW and BEEF-vdW are single points on those. These calculations missed our marks against measured monolayers, as their changes of work function are off by 69 to 87%, mostly too negative, and their energies are unchecked. A second, harder search of 55 random layers found a packing over 0.1 eV lower for 3 of them, by up to 0.3 eV (16%). It moved their changes of work function, which depend strongly on the packing, by about 0.14 eV (12%) on average, and by up to 1.6 eV."], "members": [{"member": "R = butyl", "note": "A carboxylate has bent over, and binds through its carbon too, with two single C–O bonds. Its dipole is unlike the upright form's.", "rev-vdW-DF2": -1.24, "r²SCAN+rVV10": -1.41, "optB88-vdW": -1.19, "BEEF-vdW": -1.14}, {"member": "R = phenyl", "note": "A carboxylate has bent over, and binds through its carbon too, with two single C–O bonds. Its dipole is unlike the upright form's. A ring has leant over, and binds the metal through its own carbons, so its values are unlike an upright layer's, which in BEEF-vdW is often the lower.", "rev-vdW-DF2": -1.43, "r²SCAN+rVV10": -1.63, "optB88-vdW": -1.4, "BEEF-vdW": -1.34}, {"member": "R = octyl", "note": "A carboxylate has bent over, and binds through its carbon too, with two single C–O bonds. Its dipole is unlike the upright form's.", "rev-vdW-DF2": -1.37, "r²SCAN+rVV10": -1.55, "optB88-vdW": -1.32, "BEEF-vdW": -1.27}, {"member": "R = dodecyl", "note": "A carboxylate has bent over, and binds through its carbon too, with two single C–O bonds. Its dipole is unlike the upright form's.", "rev-vdW-DF2": -1.36, "r²SCAN+rVV10": -1.54, "optB88-vdW": -1.31, "BEEF-vdW": -1.26}, {"member": "R = octadecyl", "note": "A carboxylate has bent over, and binds through its carbon too, with two single C–O bonds. Its dipole is unlike the upright form's.", "rev-vdW-DF2": -1.37, "r²SCAN+rVV10": -1.55, "optB88-vdW": -1.31, "BEEF-vdW": -1.26}], "agreement": {"margin": 0.3, "all methods": {"on_each_member's_sign": {"agree": 5, "disagree": 0}, "on_each_pair's_order": {"agree": 0, "disagree": 0, "too_close_to_tell": 10}}, "r²SCAN+rVV10 against rev-vdW-DF2": {"on_each_member's_sign": {"agree": 5, "disagree": 0}, "on_each_pair's_order": {"agree": 0, "disagree": 0, "too_close_to_tell": 10}, "mean_difference": -0.182, "mean_absolute_difference_as_percent_of_the_mean_size": 13.4, "mean_absolute_difference_in_changes_between_members_as_percent_of_their_mean_size": null}, "optB88-vdW against rev-vdW-DF2": {"on_each_member's_sign": {"agree": 5, "disagree": 0}, "on_each_pair's_order": {"agree": 0, "disagree": 0, "too_close_to_tell": 10}, "mean_difference": 0.048, "mean_absolute_difference_as_percent_of_the_mean_size": 3.5, "mean_absolute_difference_in_changes_between_members_as_percent_of_their_mean_size": null}, "BEEF-vdW against rev-vdW-DF2": {"on_each_member's_sign": {"agree": 5, "disagree": 0}, "on_each_pair's_order": {"agree": 0, "disagree": 0, "too_close_to_tell": 10}, "mean_difference": 0.1, "mean_absolute_difference_as_percent_of_the_mean_size": 7.4, "mean_absolute_difference_in_changes_between_members_as_percent_of_their_mean_size": null}}}]}